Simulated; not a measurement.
{"formula": "Ag2CdO4", "space_group": "I4_1/a", "property": "elastic stiffness", "method": {"name": "r²SCAN, from the stresses under strains of about 1% with the atoms relaxed, at 0 K", "program": "dft", "known_error": "In our tests of r²SCAN on semiconductors and insulators without moments, the bulk modulus was typically 6% from the measured one (167 crystals), and the shear modulus 4%, mostly too high (57)."}, "notes": ["The constants are the independent ones, in Voigt's notation, with x along a and y in the plane of a and b.", "The first three moduli are a polycrystal's, as Hill's means of Reuss's and Voigt's bounds, and they give the sound speeds and the Debye temperature. The hydrostatic bulk modulus is a single crystal's, in the limit of zero pressure. The minimum conductivity is Cahill's estimate of what vibrations alone would carry in the same solid fully disordered, at high temperature, and isn't the crystal's.", "An elastically stable crystal can still have unstable vibrations.", "The remaining notes are on the crystal's structure and ground state.", "The gap of an oxide of Zn, Cd, In or tetravalent Sn in r²SCAN is often half the real one."], "values": {"bulk_modulus_GPa": 123, "shear_modulus_GPa": 45.4, "young_modulus_GPa": 121, "poisson_ratio": 0.34, "elastically_stable": true, "elastic_constants_GPa": {"C11": 184, "C12": 85.9, "C13": 89.1, "C33": 216, "C44": 45.4, "C66": 37.6, "C16": 14.5}, "density_g_per_cm3": 7.52, "hydrostatic_bulk_modulus_GPa": 123, "bulk_modulus_bounds_GPa": [123, 124], "shear_modulus_bounds_GPa": [43.7, 47.1], "universal_anisotropy_index": 0.39, "bulk_over_shear_modulus": 2.72, "young_moduli_along_x_y_z_GPa": [121, 121, 157], "linear_compressibilities_along_x_y_z_per_TPa": [2.99, 2.99, 2.17], "longitudinal_sound_speed_km_per_s": 4.94, "transverse_sound_speed_km_per_s": 2.46, "mean_sound_speed_km_per_s": 2.76, "debye_temperature_K": 355, "minimum_lattice_thermal_conductivity_W_per_m_K": 1.0}, "structure": {"origin_choice": 2, "cell": {"a": 5.874, "c": 10.032}, "sites": [["Ag", "8c", 0, 0, 0], ["Cd", "4b", 0, 0.25, 0.625], ["O", "16f", 0.1541, 0.0503, 0.8245]], "relaxed_in": "r²SCAN", "starting_structure": "a guess, made by putting other elements into another crystal's structure, and relaxing or resizing it with learned potentials"}, "ground_state": {"method": "r²SCAN", "program": "dft", "energy_above_hull_meV_per_atom": 0, "magnetic_order": "none"}, "run_times": {"this_property": ["r²SCAN relaxation in a fixed cell for the elastic constants, 5 runs (14 atoms, 5×5×5 k-mesh): from 5 s (1 step) to 42 s (5 steps) on 16 vCPUs, summing to 1.8 min."]}}